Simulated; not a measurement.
{"property": "segregation of a dopant, solute or vacancy to a planar fault", "host": "Ge", "host_structure": "hexagonal-diamond", "fault": "I3 (T2) stacking fault on (0 0 0 1)", "guest": "In on a site of Ge, at a charge of −1", "series": ["Guests on sites of Ge at the I3 (T2) stacking fault on (0 0 0 1) in hexagonal-diamond Ge"], "definition": "A segregation energy is that of the cell with the guest at a site, less that with it at the reference, 11.9 Å from the fault's middle. A negative one means that the fault binds the guest. The cell has a uniform background of opposite charge, and no free carriers. The record is for this charge alone, which needn't be the stable one.", "method": "r²SCAN in VASP 6.6.1, with plane waves and PAW, in a fixed periodic cell of 192 sites, in which the faults lie 26 Å apart and the guest 13.9 Å from its images. The learned potential PET-MAD, which knows no charge, relaxed 24 starts, with the guest or its neighbours pushed off each site. r²SCAN relaxed every atom, from each ideal site, shaken and without symmetry. It took the PAW files Ge and In_d, and our own optimiser moved the atoms. Any Bader charges are critic2's, on VASP's grid, and any moments are within the PAW spheres. The plane waves had a cutoff of 350 eV, with Gaussian smearing of 0.01 eV, and energies are taken to zero width. The k-mesh was 2×2×1, shifted off Γ. Each final structure was run with and without spin, unless it had closed shells and a gap of over 0.4 eV, and the lower state kept. HSE06 and PBEsol repeated the main sites as single points on r²SCAN's structures, at 350 and 350 eV. The structures were scaled by 1.004 for PBEsol, which brings the pure host to that functional's own volume. HSE06 began from r²SCAN's spin, at the one k-point (¼, ¼, ¼) and with a coarser grid for the orbitals, and its energies add r²SCAN's change from those to its own mesh and grid. There is no spin–orbit coupling, and no vibration or temperature. Neighbours are listed out to 2.99 Å, or to 1.22 times the nearest one's distance if that is more. The clean fault's and the perfect crystal's values are from smaller cells, with their own meshes and cutoffs. VASP's warning BRMIX is harmless where it comes from starting a charged cell with neutral atoms' densities.", "known_errors": "No segregation energy has been checked against a measurement. Wider or longer cells moved ten guests' energies by 0.003 eV (3%) on average, and at most by 0.019. A search with about three times the starts, and harder shakes, changed one of 32 cases drawn at random by over 0.01 eV: an interstitial H, by 0.08. None of those guests had a lone pair. Any checks and tests that are quoted were made in another program, our DFT code, on like cells. On 33 cases in semiconductors, the two programs' segregation energies differed on average by 0.005 eV (2%) in r²SCAN and 0.004 (2%) in HSE06, and at most by 0.04 of 1.5 eV.", "segregation_energy_on_the_site_nearest_the_fault's_middle_eV": {"r2SCAN": 0.004, "HSE06": 0.005, "PBEsol": -0.001}, "agreement": "Every method is within 0.01 of zero.", "sites": [{"height_ang": -1.24, "segregation_energy_eV": {"r2SCAN": 0.004, "HSE06": 0.005, "PBEsol": -0.001}, "r2SCAN": {"without_the_guest": {"stacking": "hexagonal", "neighbours_ang": "3 Ge at 2.453, 1 Ge at 2.477"}, "neighbours_ang": "3 Ge at 2.556, 1 Ge at 2.573", "move_off_the_site_ang": 0.02, "bader_charge_e": 0.4, "gap_on_a_mesh_that_misses_the_band_edges_eV": 0.66}}, {"height_ang": -2.07, "segregation_energy_eV": {"r2SCAN": 0.029, "HSE06": 0.03, "PBEsol": 0.02}, "r2SCAN": {"without_the_guest": {"stacking": "cubic", "neighbours_ang": "4 Ge at 2.453"}, "neighbours_ang": "4 Ge at 2.556", "move_off_the_site_ang": 0.0, "bader_charge_e": 0.4, "gap_on_a_mesh_that_misses_the_band_edges_eV": 0.66}}, {"height_ang": -4.52, "segregation_energy_eV": {"r2SCAN": 0.031}, "r2SCAN": {"without_the_guest": {"stacking": "cubic", "neighbours_ang": "4 Ge at 2.453"}, "neighbours_ang": "4 Ge at 2.556", "move_off_the_site_ang": 0.01, "bader_charge_e": 0.4, "gap_on_a_mesh_that_misses_the_band_edges_eV": 0.62}}, {"height_ang": -5.35, "segregation_energy_eV": {"r2SCAN": 0.006}, "r2SCAN": {"without_the_guest": {"stacking": "hexagonal", "neighbours_ang": "3 Ge at 2.453, 1 Ge at 2.474"}, "neighbours_ang": "3 Ge at 2.554, 1 Ge at 2.569", "move_off_the_site_ang": 0.01, "bader_charge_e": 0.4, "gap_on_a_mesh_that_misses_the_band_edges_eV": 0.63}}, {"height_ang": -11.12, "segregation_energy_eV": {"r2SCAN": -0.003}, "r2SCAN": {"without_the_guest": {"stacking": "hexagonal", "neighbours_ang": "3 Ge at 2.454, 1 Ge at 2.472"}, "neighbours_ang": "3 Ge at 2.560, 1 Ge at 2.569", "move_off_the_site_ang": 0.01, "bader_charge_e": 0.4, "gap_on_a_mesh_that_misses_the_band_edges_eV": 0.57}}, {"height_ang": 11.95, "role": "the reference", "stands_at_eV": 0.0, "r2SCAN": {"without_the_guest": {"stacking": "hexagonal", "neighbours_ang": "3 Ge at 2.454, 1 Ge at 2.472"}, "neighbours_ang": "3 Ge at 2.560, 1 Ge at 2.568", "move_off_the_site_ang": 0.01, "bader_charge_e": 0.4, "gap_on_a_mesh_that_misses_the_band_edges_eV": 0.58}}], "clean_fault_r2SCAN": {"energy_mJ_per_m2": -93.2, "expansion_along_the_normal_ang": -0.052, "volume_for_each_site_ang3": 22.84}, "perfect_crystal_r2SCAN": {"space_group": "P6_3/mmc (194)", "unstrained_cell_to_which_the_indices_refer": {"a_ang": 4.0, "b_ang": 4.0, "c_ang": 6.608, "alpha": 90.0, "beta": 90.0, "gamma": 120.0}, "bulk_modulus_at_fixed_shape_and_sites_GPa": 74, "unstrained_gap_on_its_own_denser_mesh_eV": 0.1}, "structures_r2SCAN": {"about": "The atoms are those nearest the guest, in Å from it, with z along the fault's normal.", "cell_ang": [[11.999, -6.927, 0.0], [0.0, 13.855, 0.0], [0.0, 0.0, 26.379]], "at_a_height_of_-1.24_ang": ["In 0.000 0.000 0.000", "Ge -2.079 -1.200 -0.875", "Ge 0.001 2.401 -0.875", "Ge 2.080 -1.200 -0.875", "Ge 0.000 0.000 2.573", "Ge 2.035 -3.477 -0.033", "Ge -1.994 3.501 -0.033", "Ge 1.994 3.502 -0.032", "Ge 4.030 -0.024 -0.032", "Ge -2.036 -3.478 -0.032", "Ge -4.030 -0.024 -0.033", "Ge -1.999 -1.155 3.329", "Ge 0.001 2.310 3.329", "Ge 2.001 -1.155 3.329", "Ge 2.030 -1.173 -3.307", "Ge -2.032 -1.173 -3.306", "Ge -0.001 2.345 -3.307"], "at_the_reference": ["In 0.000 0.000 0.000", "Ge 2.083 1.203 -0.872", "Ge -0.001 -2.407 -0.872", "Ge -2.085 1.203 -0.872", "Ge 0.000 0.001 2.568", "Ge 1.994 -3.502 -0.022", "Ge -2.036 3.478 -0.022", "Ge 2.038 3.478 -0.022", "Ge 4.031 0.026 -0.022", "Ge -1.993 -3.503 -0.022", "Ge -4.030 0.026 -0.022", "Ge 1.998 1.154 3.337", "Ge -0.001 -2.308 3.337", "Ge -1.999 1.154 3.337", "Ge 2.027 1.171 -3.321", "Ge -0.001 -2.341 -3.321", "Ge -2.029 1.171 -3.321", "Ge 0.000 0.001 -4.103"]}, "run_times": ["r²SCAN relaxation of the perfect crystal, in VASP (4 atoms): 275 s on 16 vCPUs (AMD EPYC).", "r²SCAN relaxation of a fault, with single points of it and of the perfect crystal, in VASP (16 atoms): 257 s on 32 vCPUs (AMD EPYC).", "a search of a guest's sites and forms on the learned potential PET-MAD (192 atoms): 112 s on 16 vCPUs (AMD EPYC).", "r²SCAN runs of the wide cell without a guest, in VASP, 2 runs (192 atoms): 618 to 2,757 s each on 32 vCPUs (AMD EPYC).", "r²SCAN relaxation and single point of a guest at one site, in VASP, 6 runs (192 atoms): 1,177 to 1,744 s each on 32 vCPUs (AMD EPYC, Intel Xeon).", "HSE06 single points on r²SCAN's structures, in VASP, 3 runs (192 atoms): 2,051 to 2,922 s each on 32 vCPUs (AMD EPYC, Intel Xeon).", "PBEsol search for the perfect crystal's volume, in VASP (4 atoms): 21 s on 16 vCPUs (AMD EPYC).", "PBEsol single points on r²SCAN's structures, in VASP, 3 runs (192 atoms): 1,029 to 1,243 s each on 32 vCPUs (AMD EPYC)."]}